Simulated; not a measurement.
{"series": "Co clusters on bare monoclinic WO₃(001)", "what_changes": "the number of atoms", "about": "These values are gathered from the members' own records, and the series may have further members that aren't given here. A pair of members is compared in the methods that have both. The methods disagree on it if two put it in opposite orders, each by more than any stated margin, and it's otherwise too close to tell if one is within that margin. Signs are counted likewise. A percentage is null where the mean size is within the margin. Agreement between methods doesn't show that they're right.", "quantities": [{"quantity": "heaped less flat, for the whole cluster (positive if flat is lower), in eV", "methods_and_checks": ["Slab DFT in our DFT code, on the lowest flat and heaped clusters that a search with learned potentials and DFT found. Each semilocal method relaxed those, and any hybrid's or VASP's values are single points. A positive binding is a gain. One that breaks or much stretches a bond of the slab counts as reacted, and is used only where no other was found, or where most clusters react. A cluster is heaped if an atom sits on top of others, or stands over 1.2 Å above one and clearly further from the slab, so an upright one counts. Any other is called flat, and can be tilted, puckered or even three-dimensional. Either may be a saddle. This method missed our own marks against measurements. In r²SCAN+rVV10, dimers' binding on metals had a median error of 47% (0.09 eV; always guessing the measured median gives 34%), too strong in 6 of 14, with the right sign in 10 of 11 changes over 0.1 eV. Lone atoms' binding, nearly all on metals, had a median error of 26% (0.53 eV; always guessing the measured median gives 15%), too strong in 21 of 26, with the right sign in 48 of 62 changes over 0.1 eV. Whether the flat cluster of six is the lower gave the observed wetting in 50 of 59 pairs, and wrongly said 'wets' in 9 and 'does not wet' in 0, while guessing that metals alone are wetted gets 50. No nitride, silica or passivated face was among these. The search can miss a form's lowest cluster, and the slab, its mesh or a sheet's cell can be too small. A search of twice the effort from another seed, on 25 random pairs whose surface mostly stays intact, ended over 0.1 eV lower for 8 of 129 structures and as much higher for 1 (by at most 1.2 eV, or 11% of that one's binding against free atoms). It found 6 forms that the first hadn't, and missed 3. With a denser mesh (and a metal one layer thicker) or a wider sheet, the binding per atom of 12 clusters of four against free atoms moved by at most 0.09 eV (2%). Heaped less flat moved by at most 0.11 eV (10% of its mean size), but for one case whose new search missed the lowest heap, by 2.0 eV."], "members": [{"member": "2 atoms", "note": "Its heaped form reaches 1.6 Å deeper than the flat one, into the surface or a hollow of it, and so isn't a mound on top. Its own record lists doubts.", "r²SCAN+rVV10": 0.15, "PBEsol": -0.21, "rev-vdW-DF2": -0.12, "HSE06+D3(BJ)": -0.25}, {"member": "3 atoms", "note": "Its own record lists doubts.", "r²SCAN+rVV10": 0.62, "PBEsol": 0.62, "rev-vdW-DF2": 0.77}, {"member": "4 atoms", "note": "Its heaped form reaches 1.3 Å deeper than the flat one, into the surface or a hollow of it, and so isn't a mound on top. Its own record lists doubts.", "r²SCAN+rVV10": 0.21, "PBEsol": 0.77, "rev-vdW-DF2": 0.87, "HSE06+D3(BJ)": -0.17}, {"member": "5 atoms", "note": "Its flat form's atoms differ in height by 1.4 Å, so that form isn't a level layer. Its own record lists doubts.", "r²SCAN+rVV10": -0.14, "PBEsol": -0.55, "rev-vdW-DF2": -0.73}, {"member": "6 atoms", "note": "Its flat form's atoms differ in height by 1.5 Å, so that form isn't a level layer. Its own record lists doubts.", "r²SCAN+rVV10": -0.11, "PBEsol": -0.7, "rev-vdW-DF2": -0.89, "HSE06+D3(BJ)": 0.31}], "agreement": {"margin": 0.05, "all methods": {"on_each_member's_sign": {"agree": 2, "disagree": 3}, "on_each_pair's_order": {"agree": 6, "disagree": 3, "too_close_to_tell": 1}}, "PBEsol against r²SCAN+rVV10": {"on_each_member's_sign": {"agree": 4, "disagree": 1}, "on_each_pair's_order": {"agree": 8, "disagree": 1, "too_close_to_tell": 1}, "mean_difference": -0.16, "mean_absolute_difference_as_percent_of_the_mean_size": 156.1, "mean_absolute_difference_in_changes_between_members_as_percent_of_their_mean_size": 147.3}, "rev-vdW-DF2 against r²SCAN+rVV10": {"on_each_member's_sign": {"agree": 4, "disagree": 1}, "on_each_pair's_order": {"agree": 8, "disagree": 1, "too_close_to_tell": 1}, "mean_difference": -0.166, "mean_absolute_difference_as_percent_of_the_mean_size": 199.2, "mean_absolute_difference_in_changes_between_members_as_percent_of_their_mean_size": 196.7}, "HSE06+D3(BJ) against r²SCAN+rVV10": {"on_each_member's_sign": {"agree": 0, "disagree": 3}, "on_each_pair's_order": {"agree": 1, "disagree": 2}, "mean_difference": -0.12, "mean_absolute_difference_as_percent_of_the_mean_size": 255.3, "mean_absolute_difference_in_changes_between_members_as_percent_of_their_mean_size": 256.2}}}, {"quantity": "binding of the last atom, against a lone adatom, in eV", "methods_and_checks": ["Slab DFT in our DFT code, on the lowest flat and heaped clusters that a search with learned potentials and DFT found. Each semilocal method relaxed those, and any hybrid's or VASP's values are single points. A positive binding is a gain. One that breaks or much stretches a bond of the slab counts as reacted, and is used only where no other was found, or where most clusters react. A cluster is heaped if an atom sits on top of others, or stands over 1.2 Å above one and clearly further from the slab, so an upright one counts. Any other is called flat, and can be tilted, puckered or even three-dimensional. Either may be a saddle. This method missed our own marks against measurements. In r²SCAN+rVV10, dimers' binding on metals had a median error of 47% (0.09 eV; always guessing the measured median gives 34%), too strong in 6 of 14, with the right sign in 10 of 11 changes over 0.1 eV. Lone atoms' binding, nearly all on metals, had a median error of 26% (0.53 eV; always guessing the measured median gives 15%), too strong in 21 of 26, with the right sign in 48 of 62 changes over 0.1 eV. Whether the flat cluster of six is the lower gave the observed wetting in 50 of 59 pairs, and wrongly said 'wets' in 9 and 'does not wet' in 0, while guessing that metals alone are wetted gets 50. No nitride, silica or passivated face was among these. The search can miss a form's lowest cluster, and the slab, its mesh or a sheet's cell can be too small. A search of twice the effort from another seed, on 25 random pairs whose surface mostly stays intact, ended over 0.1 eV lower for 8 of 129 structures and as much higher for 1 (by at most 1.2 eV, or 11% of that one's binding against free atoms). It found 6 forms that the first hadn't, and missed 3. With a denser mesh (and a metal one layer thicker) or a wider sheet, the binding per atom of 12 clusters of four against free atoms moved by at most 0.09 eV (2%). Heaped less flat moved by at most 0.11 eV (10% of its mean size), but for one case whose new search missed the lowest heap, by 2.0 eV."], "members": [{"member": "2 atoms", "note": "Its heaped form reaches 1.6 Å deeper than the flat one, into the surface or a hollow of it, and so isn't a mound on top. Its own record lists doubts.", "r²SCAN+rVV10": -0.95, "PBEsol": -0.13, "rev-vdW-DF2": -0.02, "HSE06+D3(BJ)": -1.53}, {"member": "3 atoms", "note": "Its own record lists doubts.", "r²SCAN+rVV10": -0.68, "PBEsol": -0.71, "rev-vdW-DF2": -0.17}, {"member": "4 atoms", "note": "In r²SCAN+rVV10 the lone adatom has sunk into the surface, while 1 of the 4 atoms of the cluster that the energies use lies over 1.5 Å higher. So its bindings against lone adatoms include the cost of bringing those up, and don't say how atoms bind when they meet on top of the surface. Its heaped form reaches 1.3 Å deeper than the flat one, into the surface or a hollow of it, and so isn't a mound on top. Its own record lists doubts.", "r²SCAN+rVV10": -0.75, "PBEsol": 0.43, "rev-vdW-DF2": 0.47}, {"member": "5 atoms", "note": "In r²SCAN+rVV10 the lone adatom has sunk into the surface, while 2 of the 5 atoms of the cluster that the energies use lie over 1.5 Å higher. So its bindings against lone adatoms include the cost of bringing those up, and don't say how atoms bind when they meet on top of the surface. Its flat form's atoms differ in height by 1.4 Å, so that form isn't a level layer. Its own record lists doubts.", "r²SCAN+rVV10": -0.65, "PBEsol": 0.19, "rev-vdW-DF2": 0.31}, {"member": "6 atoms", "note": "In r²SCAN+rVV10 the lone adatom has sunk into the surface, while 2 of the 6 atoms of the cluster that the energies use lie over 1.5 Å higher. So its bindings against lone adatoms include the cost of bringing those up, and don't say how atoms bind when they meet on top of the surface. Its flat form's atoms differ in height by 1.5 Å, so that form isn't a level layer. Its own record lists doubts.", "r²SCAN+rVV10": -0.87, "PBEsol": -0.27, "rev-vdW-DF2": -0.3}], "agreement": {"margin": 0.05, "all methods": {"on_each_member's_sign": {"agree": 2, "disagree": 2, "too_close_to_tell": 1}, "on_each_pair's_order": {"agree": 4, "disagree": 5, "too_close_to_tell": 1}}, "PBEsol against r²SCAN+rVV10": {"on_each_member's_sign": {"agree": 3, "disagree": 2}, "on_each_pair's_order": {"agree": 4, "disagree": 5, "too_close_to_tell": 1}, "mean_difference": 0.682, "mean_absolute_difference_as_percent_of_the_mean_size": 89.0, "mean_absolute_difference_in_changes_between_members_as_percent_of_their_mean_size": 336.7}, "rev-vdW-DF2 against r²SCAN+rVV10": {"on_each_member's_sign": {"agree": 2, "disagree": 2, "too_close_to_tell": 1}, "on_each_pair's_order": {"agree": 5, "disagree": 4, "too_close_to_tell": 1}, "mean_difference": 0.838, "mean_absolute_difference_as_percent_of_the_mean_size": 107.4, "mean_absolute_difference_in_changes_between_members_as_percent_of_their_mean_size": 229.1}}}, {"quantity": "energy per atom over the bulk metal, in eV", "methods_and_checks": ["Slab DFT in our DFT code, on the lowest flat and heaped clusters that a search with learned potentials and DFT found. Each semilocal method relaxed those, and any hybrid's or VASP's values are single points. A positive binding is a gain. One that breaks or much stretches a bond of the slab counts as reacted, and is used only where no other was found, or where most clusters react. A cluster is heaped if an atom sits on top of others, or stands over 1.2 Å above one and clearly further from the slab, so an upright one counts. Any other is called flat, and can be tilted, puckered or even three-dimensional. Either may be a saddle. This method missed our own marks against measurements. In r²SCAN+rVV10, dimers' binding on metals had a median error of 47% (0.09 eV; always guessing the measured median gives 34%), too strong in 6 of 14, with the right sign in 10 of 11 changes over 0.1 eV. Lone atoms' binding, nearly all on metals, had a median error of 26% (0.53 eV; always guessing the measured median gives 15%), too strong in 21 of 26, with the right sign in 48 of 62 changes over 0.1 eV. Whether the flat cluster of six is the lower gave the observed wetting in 50 of 59 pairs, and wrongly said 'wets' in 9 and 'does not wet' in 0, while guessing that metals alone are wetted gets 50. No nitride, silica or passivated face was among these. The search can miss a form's lowest cluster, and the slab, its mesh or a sheet's cell can be too small. A search of twice the effort from another seed, on 25 random pairs whose surface mostly stays intact, ended over 0.1 eV lower for 8 of 129 structures and as much higher for 1 (by at most 1.2 eV, or 11% of that one's binding against free atoms). It found 6 forms that the first hadn't, and missed 3. With a denser mesh (and a metal one layer thicker) or a wider sheet, the binding per atom of 12 clusters of four against free atoms moved by at most 0.09 eV (2%). Heaped less flat moved by at most 0.11 eV (10% of its mean size), but for one case whose new search missed the lowest heap, by 2.0 eV."], "members": [{"member": "2 atoms", "note": "Its heaped form reaches 1.6 Å deeper than the flat one, into the surface or a hollow of it, and so isn't a mound on top. Its own record lists doubts.", "r²SCAN+rVV10": 1.14, "PBEsol": 1.44, "rev-vdW-DF2": 1.47}, {"member": "3 atoms", "note": "Its own record lists doubts.", "r²SCAN+rVV10": 1.21, "PBEsol": 1.66, "rev-vdW-DF2": 1.52}, {"member": "4 atoms", "note": "Its heaped form reaches 1.3 Å deeper than the flat one, into the surface or a hollow of it, and so isn't a mound on top. Its own record lists doubts.", "r²SCAN+rVV10": 1.26, "PBEsol": 1.48, "rev-vdW-DF2": 1.39}, {"member": "5 atoms", "note": "Its flat form's atoms differ in height by 1.4 Å, so that form isn't a level layer. Its own record lists doubts.", "r²SCAN+rVV10": 1.27, "PBEsol": 1.42, "rev-vdW-DF2": 1.34}, {"member": "6 atoms", "note": "Its flat form's atoms differ in height by 1.5 Å, so that form isn't a level layer. Its own record lists doubts.", "r²SCAN+rVV10": 1.32, "PBEsol": 1.46, "rev-vdW-DF2": 1.41}], "agreement": {"margin": 0.04, "all methods": {"on_each_member's_sign": {"agree": 5, "disagree": 0}, "on_each_pair's_order": {"agree": 1, "disagree": 6, "too_close_to_tell": 3}}, "PBEsol against r²SCAN+rVV10": {"on_each_member's_sign": {"agree": 5, "disagree": 0}, "on_each_pair's_order": {"agree": 1, "disagree": 3, "too_close_to_tell": 6}, "mean_difference": 0.252, "mean_absolute_difference_as_percent_of_the_mean_size": 20.3, "mean_absolute_difference_in_changes_between_members_as_percent_of_their_mean_size": 183.3}, "rev-vdW-DF2 against r²SCAN+rVV10": {"on_each_member's_sign": {"agree": 5, "disagree": 0}, "on_each_pair's_order": {"agree": 2, "disagree": 6, "too_close_to_tell": 2}, "mean_difference": 0.186, "mean_absolute_difference_as_percent_of_the_mean_size": 15.0, "mean_absolute_difference_in_changes_between_members_as_percent_of_their_mean_size": 176.2}}}]}